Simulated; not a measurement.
{"material": "Fm-3m CoSi₂(111) on P4₂/mnm CoF₂(100)", "family": "metals on semiconductors and insulators", "design": {"substrate": "CoF2", "film": "CoSi2", "fit": 1}, "method": "One abrupt interface between two stoichiometric slabs in vacuum, at 0 K, with the film strained to the substrate. Indices are on the axes of each space group's standard setting. Each crystal was relaxed beforehand in r²SCAN+rVV10 in VASP. The learned potential PET-MAD ranked its faces and endings, and with D3 chose the arrangement, and but for magnetic metals and some other magnets set the film's thinning and inner displacements and each slab's far face, which DFT holds as they are. r²SCAN+rVV10 in our DFT code (PAW, 480 eV, dipole correction) relaxed up to 6 Å on each side of the interface, and the same atoms of each slab alone, for up to three pairs of endings. The values are those of the pair with the highest work of separation less the cost of its two cuts, which is the potential's less what the bare slabs gain in DFT. Band edges are those of the unstrained bulk crystals in HSE06, plus any spin–orbit shift from r²SCAN in VASP, lined up by the atoms' potentials in each slab's middle, and followed to the interface along any field there.", "check_against_measurements": {"summary": "The barriers were compared with published measurements on 249 pairs, whatever face was measured and with a pair's two barriers related by its measured gap, and were 0.45 eV off for electrons and 0.53 for holes (root mean square), with the largest misses on wide gaps. Their differences between two substrates under one metal beat predicting none, though for electrons only narrowly without the gaps of over 5 eV, but those between two metals on one substrate didn't: they were 0.44 eV off against 0.38, though 70% of those measured at 0.2 eV or more had the right sign. The works were compared with those of 62 pairs, mostly from liquid drops on ceramics or glass and then raised by 28% (the median by which the solid metals' calculated surface energies exceed their liquids' measured surface tensions), and were 0.76 J/m² too high on average, most of all on nitrides, SiC and diamond, and their differences were worse than predicting none (1.04 against 0.54 J/m²). The dipole is unchecked. Where two metals' barriers were calculated to differ by 0.65 eV or more, the measured difference was typically a third of that, so a ranking of metals is the calculation's, and may not hold in real contacts. The 25 electron barriers that were calculated at 0.6 eV or less, with 1.5 eV or more for holes, were 0.5 eV too low on average. About a fifth of the library was added after this comparison: most of its magnets, ordered alloys and semimetals, every crystal of over 24 atoms, and those with Pr, Nd or a noble gas. Eleven electron barriers with those metals, seven of them Cr's, were then 0.77 eV off, or 0.43 without Cr on BN, which was 2.2 eV too low. Three more were stopped unfinished.", "properties": {"electron barrier": {"bar": "missed, with an error in a change of substrate of 0.63 eV, against a bar of 0.40 and 1.31 for predicting no change", "least_change_taken_as_resolved": "0.65 eV"}, "hole barrier": {"bar": "missed, with an error in a change of substrate of 0.80 eV, against a bar of 0.40 and 1.71 for predicting no change", "least_change_taken_as_resolved": "0.8 eV"}}, "failed": {"a barrier's change between two metals on one substrate": "an error of 0.44 eV, against a bar of 0.40 and 0.38 for predicting no change", "work of separation": "an error in a change of 1.04 J/m², against a bar of 0.45 and 0.54 for predicting no change"}}, "known_limit": "Against measurements of liquid metals on crystals with a gap, this method's works of separation did worse than predicting no change. They are those of ideal, clean faces, and can be many times the measured ones, above all on diamond, SiC and nitrides.", "warnings": ["HSE06 can miss a magnet's gap by over 1 eV. It makes those of iron(III)'s and chromium(III)'s oxides too wide, and those of manganese(II)'s compounds too narrow.", "Nothing tests how far the two crystals would react in time, or whether this interface could be grown. Other faces, endings or oxygen contents can give very different values."], "caution": "Some of these results are doubtful; see the notes after them.", "substrate": {"formula": "CoF2", "space_group": "P4_2/mnm", "lattice_lengths_A": [4.632, 4.632, 3.179], "face": "(100)", "cells_in_the_ending": 1, "outer_planes_before_relaxing": "F, Co at 0.9 Å, F at 1.8 Å, F at 2.3 Å", "on_the_relaxed_bare_face": "each element's outermost atom lies at a depth of 0.0 Å for F and 1.0 Å for Co", "space_group_note": "The group is that without the spins. The cell was relaxed in a magnetic order of lower symmetry.", "hse06_gap_eV": 4.97, "r2scan_rvv10_gap_without_spin_orbit_coupling_eV": 1.71, "spin_orbit_coupling_included": false, "bare_ionisation_energy_eV": 8.06, "bare_electron_affinity_eV": 3.09}, "film": {"formula": "CoSi2", "space_group": "Fm-3m", "lattice_lengths_A": [5.308, 5.308, 5.308], "face": "(111)", "cells_in_the_ending": 1, "outer_planes_before_relaxing": "Si, Co at 0.8 Å, Si at 1.5 Å", "on_the_relaxed_bare_face": "each element's outermost atom lies at a depth of 0.0 Å for Si and 0.7 Å for Co", "note": "The lattice lengths are the unstrained crystal's, and the bare levels the strained film's.", "bare_work_function_eV": 5.21}, "fit": "5 cells of CoSi₂(111) on 4 of CoF₂(100), with [1-21] along [001], in 58.9 Å² and 156 atoms; the film is strained by −1.3% and −2.2% in the plane and +1.5% along its normal", "values": {"electron_barrier_eV": 2.21, "hole_barrier_eV": 2.76, "work_of_separation_J_per_m2": 1.05, "shortest_distance_across_A": 1.66, "interface_dipole_eV": -0.09}, "standard_errors": {}, "definitions": {"electron_barrier_eV": "The substrate's conduction edge less the Fermi level.", "hole_barrier_eV": "The Fermi level less the substrate's valence edge.", "work_of_separation_J_per_m2": "The energy to part the interface into two relaxed slabs, with the film still strained.", "shortest_distance_across_A": "The shortest distance between an atom of the substrate and one of the film.", "interface_dipole_eV": "How far joining raises the film's levels against the substrate's, from where a common vacuum level puts them."}, "search": ["the learned potential PET-MAD, with D3's dispersion, relaxed 32 placings, and has a work of separation of 1.25 J/m² for this one", "CoF₂ ends, before relaxing and in one cell of its face, in F, Co at 0.9 Å, F at 1.8 Å, F at 2.3 Å", "CoSi₂ ends, before relaxing and in one cell of its face, in Si, Co at 0.8 Å, Si at 1.5 Å", "the potential has no spin, and was given Zn in place of Co"], "other_endings": [], "bonding": "shortest distance across 1.66 Å (Si–F, the film's atom first); contacts within 1.17 times their covalent radii and 0.7 Å of both atoms' shortest: Si–F 6.8 per nm² at 1.66–1.71 Å, Co–Co 5.1 per nm² at 2.38–2.62 Å, Si–Co 3.4 per nm² at 2.56–2.60 Å", "magnetism": ["bulk CoF₂ is antiferromagnetic, with 2.7 µB on Co, which came lowest from 7 collinear starts in VASP's r²SCAN before it was relaxed; longer and non-collinear orders weren't tried, and the real crystal's may differ", "in our DFT code's spheres, which differ from VASP's, its magnetic atoms nearest the interface have 2.3 to 2.4 µB on Co, against 2.5 µB on Co at the bare face; inside the slab they have 2.6 µB on Co", "CoF₂'s cells are counted as magnetic ones, and its slab's moments needn't cancel", "with spins started as in the bulk, the joined cell has −1.4 µB, and its parts 0.0"], "moments_of_the_structures_atoms_bohr_magnetons": [-0.09, -2.53, -0.01, 0.02, 2.58, 0.02, -0.02, -2.58, -0.02, 0.02, 2.58, 0.02, -0.02, -2.58, -0.02, 0.02, 2.58, 0.03, -0.02, -2.6, -0.03, 0.01, 2.28, 0.03, -0.09, -2.53, -0.01, 0.02, 2.58, 0.02, -0.02, -2.58, -0.02, 0.02, 2.58, 0.02, -0.02, -2.58, -0.02, 0.02, 2.57, 0.03, -0.02, -2.58, -0.02, 0.0, 2.36, 0.03, -0.09, -2.53, -0.01, 0.02, 2.58, 0.02, -0.02, -2.58, -0.02, 0.02, 2.58, 0.02, -0.02, -2.58, -0.02, 0.02, 2.58, 0.02, 0.01, -2.55, -0.06, 0.03, 2.54, 0.02, -0.09, -2.53, -0.01, 0.02, 2.58, 0.02, -0.02, -2.58, -0.02, 0.02, 2.58, 0.02, -0.02, -2.58, -0.02, 0.02, 2.58, 0.02, -0.03, -2.57, -0.05, 0.03, 2.35, 0.02, -0.0, -0.01, -0.0, -0.0, -0.01, -0.0, -0.0, -0.0, -0.0, -0.0, 0.23, -0.0, -0.0, -0.03, -0.0, -0.0, 0.0, -0.0, 0.0, -0.03, 0.0, -0.01, -0.03, -0.03, -0.0, -0.01, -0.0, -0.0, -0.0, 0.0, 0.0, -0.03, -0.0, -0.0, 0.04, -0.0, -0.0, -0.01, -0.0, -0.0, -0.01, -0.0, -0.0, -0.0, -0.0, 0.0, 0.13, -0.0, -0.0, -0.01, -0.0, -0.0, 0.0, -0.0, 0.0, -0.02, -0.0, -0.0, 0.02, -0.0], "structure": {"cell_A": [[-6.358, 0.0, 0.0], [-3.179, -9.263, 0.0], [0.0, 0.0, 44.8]], "symbols": "F Co F F Co F F Co F F Co F F Co F F Co F F Co F F Co F F Co F F Co F F Co F F Co F F Co F F Co F F Co F F Co F F Co F F Co F F Co F F Co F F Co F F Co F F Co F F Co F F Co F F Co F F Co F F Co F F Co F F Co F F Co F F Co F Si Co Si Si Co Si Si Co Si Si Co Si Si Co Si Si Co Si Si Co Si Si Co Si Si Co Si Si Co Si Si Co Si Si Co Si Si Co Si Si Co Si Si Co Si Si Co Si Si Co Si Si Co Si Si Co Si Si Co Si", "substrate_atoms": 96, "positions_from_the_learned_potential_A": [[-6.36, -2.94, 7.3], [-4.77, -2.36, 8.25], [-6.36, -1.3, 9.13], [-4.77, -3.67, 9.75], [-3.18, -9.26, 10.63], [-4.77, -0.93, 11.53], [-6.36, -3.24, 12.07], [-4.77, -2.32, 12.97], [-6.36, -1.41, 13.88], [-4.77, -3.72, 14.38], [-0.0, -0.0, 15.29], [-4.77, -0.91, 16.2], [-6.36, -3.23, 16.69], [-4.77, -2.32, 17.6], [-6.36, -1.41, 18.51], [-4.77, -3.72, 19.01], [0.0, 0.0, 19.92], [-4.81, -0.94, 20.9], [-6.39, -3.29, 21.42], [-4.78, -2.43, 22.24], [-6.25, -1.73, 23.48], [-4.75, -3.8, 23.86], [-6.31, -3.12, 25.0], [-6.68, -8.43, 25.46], [-3.18, -2.94, 7.3], [-1.59, -2.36, 8.25], [-3.18, -1.3, 9.13], [-1.59, -3.67, 9.75], [-6.36, -9.26, 10.63], [-1.59, -0.93, 11.53], [-3.18, -3.24, 12.07], [-1.59, -2.32, 12.97], [-3.18, -1.41, 13.88], [-1.59, -3.72, 14.38], [-3.18, -0.0, 15.29], [-1.59, -0.91, 16.2], [-3.18, -3.23, 16.69], [-1.59, -2.32, 17.6], [-3.18, -1.41, 18.51], [-1.59, -3.72, 19.01], [-3.18, 0.0, 19.92], [-1.55, -0.91, 20.96], [-3.16, -3.3, 21.43], [-1.58, -2.35, 22.33], [-3.24, -1.45, 23.17], [-1.66, -3.58, 23.95], [-3.18, -4.56, 24.94], [-1.69, -1.13, 25.24], [-6.36, -7.57, 7.3], [-4.77, -6.99, 8.25], [-6.36, -5.93, 9.13], [-4.77, -8.3, 9.75], [-6.36, -4.63, 10.63], [-4.77, -5.56, 11.53], [-6.36, -7.87, 12.07], [-4.77, -6.95, 12.97], [-6.36, -6.04, 13.88], [-4.77, -8.35, 14.38], [-6.36, -4.63, 15.29], [-4.77, -5.54, 16.2], [-6.36, -7.86, 16.69], [-4.77, -6.95, 17.6], [-6.36, -6.04, 18.51], [-4.77, -8.35, 19.01], [-6.36, -4.63, 19.92], [-4.78, -5.47, 20.9], [-6.39, -8.11, 21.52], [-4.63, -6.76, 22.35], [-6.33, -6.43, 23.22], [-4.47, -8.44, 23.53], [-6.35, -8.82, 23.51], [-4.72, -6.57, 25.3], [-3.18, -7.57, 7.3], [-7.95, -6.99, 8.25], [-3.18, -5.93, 9.13], [-7.95, -8.3, 9.75], [-3.18, -4.63, 10.63], [-7.95, -5.56, 11.53], [-3.18, -7.87, 12.07], [-7.95, -6.95, 12.97], [-3.18, -6.04, 13.88], [-7.95, -8.35, 14.38], [-3.18, -4.63, 15.29], [-7.95, -5.54, 16.2], [-3.18, -7.86, 16.69], [-7.95, -6.95, 17.6], [-3.18, -6.04, 18.51], [-7.95, -8.35, 19.01], [-3.18, -4.63, 19.92], [-7.93, -5.5, 20.86], [-3.19, -7.69, 21.27], [-7.99, -6.83, 22.25], [-3.08, -5.91, 23.38], [-8.27, -8.43, 23.52], [-3.17, -8.6, 25.04], [-7.2, -5.58, 25.36], [-5.32, -8.62, 37.5], [-3.19, -8.62, 36.86], [-1.07, -1.21, 36.04], [-3.19, -8.62, 34.55], [-1.07, -1.2, 33.74], [-5.3, -8.62, 32.93], [-1.06, -1.22, 31.46], [-5.27, -8.62, 30.66], [-3.17, -8.62, 29.8], [-5.24, -8.64, 28.36], [-3.17, -8.6, 27.41], [-1.14, -1.19, 26.83], [-5.32, -1.21, 37.5], [-3.19, -1.21, 36.86], [-4.25, -3.06, 36.04], [-3.19, -1.2, 34.55], [-4.25, -3.06, 33.74], [-5.3, -1.2, 32.93], [-4.24, -3.04, 31.44], [-5.32, -1.2, 30.63], [-3.17, -1.21, 29.95], [-5.36, -1.2, 28.34], [-3.22, -1.21, 27.75], [-4.22, -3.0, 26.92], [-5.32, -4.91, 37.5], [-3.19, -4.91, 36.86], [-4.25, -6.77, 36.04], [-3.19, -4.91, 34.55], [-4.25, -6.76, 33.74], [-5.3, -4.91, 32.93], [-4.24, -6.74, 31.46], [-5.29, -4.87, 30.61], [-3.17, -4.9, 29.81], [-5.27, -4.84, 28.31], [-3.16, -4.87, 27.45], [-4.29, -6.72, 26.9], [-2.14, -3.06, 37.5], [-6.37, -3.06, 36.86], [-7.43, -4.91, 36.04], [-6.37, -3.06, 34.55], [-7.43, -4.91, 33.74], [-2.12, -3.06, 32.93], [-7.42, -4.91, 31.45], [-2.1, -3.08, 30.64], [-6.36, -3.05, 29.8], [-2.11, -3.06, 28.35], [-6.38, -3.04, 27.4], [-7.38, -4.98, 26.89], [-8.5, -6.76, 37.5], [-6.37, -6.77, 36.86], [-7.43, -8.62, 36.04], [-6.37, -6.76, 34.55], [-7.43, -8.62, 33.74], [-8.48, -6.76, 32.93], [-7.43, -8.62, 31.45], [-8.51, -6.77, 30.62], [-6.35, -6.76, 30.06], [-8.52, -6.74, 28.32], [-6.33, -6.75, 27.91], [-7.34, -8.59, 27.01]], "relaxed_positions_A": [[-6.36, -2.94, 7.3], [-4.77, -2.36, 8.25], [-6.36, -1.3, 9.13], [-4.77, -3.67, 9.75], [-3.18, -9.26, 10.63], [-4.77, -0.93, 11.53], [-6.36, -3.24, 12.07], [-4.77, -2.32, 12.97], [-6.36, -1.41, 13.88], [-4.77, -3.72, 14.38], [0.0, 0.0, 15.29], [-4.77, -0.91, 16.2], [-6.36, -3.23, 16.69], [-4.77, -2.32, 17.6], [-6.36, -1.41, 18.51], [-4.77, -3.72, 19.01], [0.0, 0.0, 19.92], [-4.8, -0.94, 20.83], [-6.4, -3.26, 21.39], [-4.77, -2.39, 22.25], [-6.25, -1.67, 23.46], [-4.78, -3.8, 23.7], [-6.18, -3.15, 25.06], [-6.66, -8.22, 25.49], [-3.18, -2.94, 7.3], [-1.59, -2.36, 8.25], [-3.18, -1.3, 9.13], [-1.59, -3.67, 9.75], [-6.36, -9.26, 10.63], [-1.59, -0.93, 11.53], [-3.18, -3.24, 12.07], [-1.59, -2.32, 12.97], [-3.18, -1.41, 13.88], [-1.59, -3.72, 14.38], [-3.18, 0.0, 15.29], [-1.59, -0.91, 16.2], [-3.18, -3.23, 16.69], [-1.59, -2.32, 17.6], [-3.18, -1.41, 18.51], [-1.59, -3.72, 19.01], [-3.18, 0.0, 19.92], [-1.55, -0.92, 20.9], [-3.14, -3.25, 21.35], [-1.58, -2.35, 22.36], [-3.24, -1.36, 23.07], [-1.66, -3.47, 24.0], [-3.25, -4.6, 24.92], [-1.77, -0.98, 25.13], [-6.36, -7.57, 7.3], [-4.77, -6.99, 8.25], [-6.36, -5.93, 9.13], [-4.77, -8.3, 9.75], [-6.36, -4.63, 10.63], [-4.77, -5.56, 11.53], [-6.36, -7.87, 12.07], [-4.77, -6.95, 12.97], [-6.36, -6.04, 13.88], [-4.77, -8.35, 14.38], [-6.36, -4.63, 15.29], [-4.77, -5.54, 16.2], [-6.36, -7.86, 16.69], [-4.77, -6.95, 17.6], [-6.36, -6.04, 18.51], [-4.77, -8.35, 19.01], [-6.36, -4.63, 19.92], [-4.79, -5.49, 20.84], [-6.33, -8.0, 21.42], [-4.63, -6.79, 22.29], [-6.31, -6.53, 23.3], [-4.37, -8.41, 23.46], [-6.26, -8.75, 23.63], [-4.67, -6.35, 25.25], [-3.18, -7.57, 7.3], [-7.95, -6.99, 8.25], [-3.18, -5.93, 9.13], [-7.95, -8.3, 9.75], [-3.18, -4.63, 10.63], [-7.95, -5.56, 11.53], [-3.18, -7.87, 12.07], [-7.95, -6.95, 12.97], [-3.18, -6.04, 13.88], [-7.95, -8.35, 14.38], [-3.18, -4.63, 15.29], [-7.95, -5.54, 16.2], [-3.18, -7.86, 16.69], [-7.95, -6.95, 17.6], [-3.18, -6.04, 18.51], [-7.95, -8.35, 19.01], [-3.18, -4.63, 19.92], [-7.91, -5.53, 20.82], [-3.16, -7.69, 21.19], [-7.98, -6.88, 22.27], [-3.08, -5.86, 23.23], [-8.22, -8.48, 23.51], [-3.16, -8.93, 25.03], [-7.51, -5.6, 25.29], [-5.3, -8.62, 37.54], [-3.18, -8.62, 36.89], [-1.05, -1.21, 36.07], [-3.18, -8.61, 34.58], [-1.05, -1.2, 33.78], [-5.28, -8.61, 32.97], [-1.03, -1.23, 31.48], [-5.23, -8.62, 30.7], [-3.16, -8.62, 29.78], [-5.3, -8.68, 28.38], [-3.24, -8.62, 27.39], [-1.22, -1.22, 26.74], [-5.3, -1.2, 37.54], [-3.18, -1.21, 36.89], [-4.23, -3.06, 36.07], [-3.18, -1.2, 34.58], [-4.23, -3.06, 33.78], [-5.28, -1.2, 32.97], [-4.23, -3.05, 31.49], [-5.29, -1.21, 30.62], [-3.12, -1.21, 29.99], [-5.42, -1.23, 28.32], [-3.27, -1.25, 27.77], [-4.27, -3.05, 26.75], [-5.3, -4.91, 37.54], [-3.18, -4.91, 36.89], [-4.23, -6.76, 36.07], [-3.18, -4.91, 34.58], [-4.23, -6.76, 33.78], [-5.28, -4.91, 32.97], [-4.2, -6.74, 31.48], [-5.28, -4.88, 30.65], [-3.16, -4.91, 29.85], [-5.31, -4.85, 28.33], [-3.2, -4.87, 27.53], [-4.31, -6.71, 26.84], [-2.12, -3.06, 37.54], [-6.36, -3.06, 36.89], [-7.41, -4.91, 36.07], [-6.36, -3.06, 34.58], [-7.41, -4.91, 33.78], [-2.1, -3.06, 32.97], [-7.41, -4.92, 31.49], [-2.09, -3.09, 30.69], [-6.36, -3.06, 29.81], [-2.14, -3.07, 28.41], [-6.46, -3.05, 27.42], [-7.44, -4.99, 26.83], [-8.48, -6.76, 37.54], [-6.36, -6.77, 36.89], [-7.41, -8.62, 36.07], [-6.36, -6.76, 34.58], [-7.41, -8.61, 33.78], [-8.46, -6.76, 32.97], [-7.41, -8.63, 31.48], [-8.46, -6.78, 30.61], [-6.29, -6.76, 30.04], [-8.56, -6.76, 28.29], [-6.37, -6.78, 27.88], [-7.41, -8.66, 26.94]], "largest_force_eV_per_A": 0.076}, "notes_on_the_results": {"warnings": ["CoF₂'s d shells can be filled in several ways of nearly equal energy, and no lower one was sought, in the bulk or in a slab. Its gap and the work are less sure for that.", "The joined cell has rearranged, moving an atom of F in CoF₂ by 2.3 Å, and another search could end elsewhere.", "The crystals have begun to react or mix, and the values include that. These atoms have lost at least half of their shortest bonds to their own crystal, and are bonded to the other: 3 F of CoF₂ (from Co to Si)."]}, "run_times": ["structure search with the learned potential PET-MAD and D3 (156 atoms): 575 s on 16 vCPUs (AMD EPYC).", "r²SCAN+rVV10 potentials and edges of a bulk crystal in our DFT code (6 atoms): 6 s on 16 vCPUs (AMD EPYC).", "HSE06 band edges of a bulk crystal in our DFT code (6 atoms): 8 s on 16 vCPUs (AMD EPYC).", "r²SCAN+rVV10 relaxation of a slab in our DFT code, 3 runs (60 to 156 atoms): 54 to 3,167 s each on 16 vCPUs (AMD EPYC).", "r²SCAN+rVV10 single point of a slab in our DFT code, 2 runs (96 to 156 atoms): 313 to 1,104 s each on 60 vCPUs (Intel Xeon).", "r²SCAN+rVV10 single point of a slab in our DFT code (60 atoms): 136 s on 16 vCPUs (Intel Xeon)."]}